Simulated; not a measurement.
{"formula": "Mo3Al2Ge4", "space_group": "C2", "property": "orbital make-up of the electronic states", "method": {"name": "r²SCAN, with Löwdin's projections of the states", "program": "our DFT code", "known_error": "In our tests on 61 crystals, our DFT code and VASP agreed within 0.05 eV on a centre and 1 point on a share nine times in ten, but another choice of orbitals often changes a share by 10 to 60% of itself, and typically moves a centre by 0.1 eV, or by 0.3 for an early metal's d and 0.7 for a metal's p."}, "notes": ["Our DFT code projects the states on free atoms' orbitals, made orthogonal by Löwdin's method, and our own script averages over energy, so counts and shares are approximate.", "A shell's centre is the mean energy of the middle 80% of its filled states, over all its element's atoms, and its marks are the means around their 10% and 90% points. Its count includes its share of the bonds, so a formally empty shell has one too.", "Energies are from the Fermi level, and states are counted down to −17 eV. A shell may have gaps between its marks, so its centre is a mean and needn't be a level. Weight in a distant band can pull a mark far out, and the centre too.", "Densities of states are of both spins, and are converged to about 5%, except beside narrow peaks and in dips. Those at the Fermi level are averaged over about 0.1 eV, so beside a steep edge they take in its tail.", "The rest of the states lies in shells that aren't named, such as most elements' outer s, or in no orbital, as between the atoms. Most metals' empty p shells aren't projected on, so their neighbours' counts and shares take in part of that weight."], "structure": {"cell": {"a": 4.815, "b": 8.351, "c": 6.687, "beta": 90.24}, "sites": [["Mo", "2a", 0, 0, 0], ["Mo", "4c", 0.2488, 0.7496, 0.3264], ["Al", "4c", 0.2439, 0.4162, 0.3357], ["Ge", "2a", 0, 0.341, 0], ["Ge", "2a", 0, 0.6644, 0], ["Ge", "4c", 0.2479, 0.0822, 0.3381]], "relaxed_in": "r²SCAN", "starting_structure": "a guess, made by putting other elements into another crystal's structure, and relaxing or resizing it with learned potentials"}, "values": {"filled_shells": {"Mo 4d": {"electrons_per_atom": 5.6, "centre_eV": -2.36, "lower_mark_eV": -6.0, "upper_mark_eV": -0.5}, "Al 3p": {"electrons_per_atom": 2.0, "centre_eV": -4.32, "lower_mark_eV": -10.6, "upper_mark_eV": -1.2}, "Ge 4s": {"electrons_per_atom": 1.3, "centre_eV": -8.95, "lower_mark_eV": -11.9, "upper_mark_eV": -3.5}, "Ge 4p": {"electrons_per_atom": 2.7, "centre_eV": -4.04, "lower_mark_eV": -8.6, "upper_mark_eV": -1.5}}, "states_at_the_fermi_level_per_eV_per_atom": 0.51, "mean_states_per_eV_per_atom_in_ranges_from_the_fermi_level": {"−1.5 to 0 eV": 0.51, "−0.3 to 0 eV": 0.6, "0 to 0.3 eV": 0.34, "0 to 1.5 eV": 0.26}, "shares_at_the_fermi_level_percent": {"Mo 4d": 82, "Ge 4p": 9, "Al 3p": 5, "Ge 4s": 2, "the rest": 3}, "states_at_the_fermi_level_per_eV_per_atom_of_its_element": {"Mo 4d": 1.27, "Al 3p": 0.11, "Ge 4s": 0.019, "Ge 4p": 0.099}}, "ground_state": {"method": "r²SCAN", "program": "our DFT code", "energy_above_hull_meV_per_atom": 6, "magnetic_order": "none"}, "notes_on_the_results": {"notes": ["Within 1.5 eV of the Fermi level the density of states, per eV and atom and averaged over about 0.1 eV, is highest (0.81) at the lower end of that range. Within 1.5 eV of the Fermi level it is lowest (0.006) at +1.00 eV."]}, "run_times": {"this_property": ["Our DFT code, r²SCAN single point with density of states (9 atoms, 486 k-points, 2,560-point k-mesh for the density of states): 61 s on 16 vCPUs (AMD EPYC)."]}}